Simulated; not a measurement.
{"material": "Pnma Ni₂Ge(001) on P2/c ZnWO₄(110)", "family": "metals on semiconductors and insulators", "design": {"substrate": "ZnWO4", "film": "Ni2Ge", "fit": 1}, "method": "One abrupt interface between two stoichiometric slabs in vacuum, at 0 K, with the film strained to the substrate. Indices are on the axes of each space group's standard setting. Each crystal was relaxed beforehand in r²SCAN+rVV10 in VASP. The learned potential PET-MAD ranked its faces and endings, and with D3 chose the arrangement, and but for magnetic metals and some other magnets set the film's thinning and inner displacements and each slab's far face, which DFT holds as they are. r²SCAN+rVV10 in our DFT code (PAW, 480 eV, dipole correction) relaxed up to 6 Å on each side of the interface, and the same atoms of each slab alone, for up to three pairs of endings. The values are those of the pair with the highest work of separation less the cost of its two cuts, which is the potential's less what the bare slabs gain in DFT. Band edges are those of the unstrained bulk crystals in HSE06, plus any spin–orbit shift from r²SCAN in VASP, lined up by the atoms' potentials in each slab's middle, and followed to the interface along any field there.", "check_against_measurements": {"summary": "The barriers were compared with published measurements on 249 pairs, whatever face was measured and with a pair's two barriers related by its measured gap, and were 0.45 eV off for electrons and 0.53 for holes (root mean square), with the largest misses on wide gaps. Their differences between two substrates under one metal beat predicting none, though for electrons only narrowly without the gaps of over 5 eV, but those between two metals on one substrate didn't: they were 0.44 eV off against 0.38, though 70% of those measured at 0.2 eV or more had the right sign. The works were compared with those of 62 pairs, mostly from liquid drops on ceramics or glass and then raised by 28% (the median by which the solid metals' calculated surface energies exceed their liquids' measured surface tensions), and were 0.76 J/m² too high on average, most of all on nitrides, SiC and diamond, and their differences were worse than predicting none (1.04 against 0.54 J/m²). The dipole is unchecked. Where two metals' barriers were calculated to differ by 0.65 eV or more, the measured difference was typically a third of that, so a ranking of metals is the calculation's, and may not hold in real contacts. The 25 electron barriers that were calculated at 0.6 eV or less, with 1.5 eV or more for holes, were 0.5 eV too low on average. About a fifth of the library was added after this comparison: most of its magnets, ordered alloys and semimetals, every crystal of over 24 atoms, and those with Pr, Nd or a noble gas. Eleven electron barriers with those metals, seven of them Cr's, were then 0.77 eV off, or 0.43 without Cr on BN, which was 2.2 eV too low. Three more were stopped unfinished.", "properties": {"electron barrier": {"bar": "missed, with an error in a change of substrate of 0.63 eV, against a bar of 0.40 and 1.31 for predicting no change", "least_change_taken_as_resolved": "0.65 eV"}, "hole barrier": {"bar": "missed, with an error in a change of substrate of 0.80 eV, against a bar of 0.40 and 1.71 for predicting no change", "least_change_taken_as_resolved": "0.8 eV"}}, "failed": {"a barrier's change between two metals on one substrate": "an error of 0.44 eV, against a bar of 0.40 and 0.38 for predicting no change", "work of separation": "an error in a change of 1.04 J/m², against a bar of 0.45 and 0.54 for predicting no change"}}, "known_limit": "Against measurements of liquid metals on crystals with a gap, this method's works of separation did worse than predicting no change. They are those of ideal, clean faces, and can be many times the measured ones, above all on diamond, SiC and nitrides.", "warnings": ["Nothing tests how far the two crystals would react in time, or whether this interface could be grown. Other faces, endings or oxygen contents can give very different values."], "caution": "Some of these results are doubtful; see the notes after them.", "substrate": {"formula": "ZnWO4", "space_group": "P2/c", "lattice_lengths_A": [4.661, 5.689, 4.908], "face": "(110)", "cells_in_the_ending": 1, "outer_planes_before_relaxing": "O, O at 1.1 Å, ZnWO₂ at 1.8 Å, ZnWO₂ at 2.8 Å (the cut goes through a plane of O₂, and leaves it partly filled, with O)", "on_the_relaxed_bare_face": "each element's outermost atom lies at a depth of 0.0 Å for O, 1.5 Å for W and 2.1 Å for Zn", "hse06_gap_eV": 4.35, "r2scan_rvv10_gap_without_spin_orbit_coupling_eV": 3.26, "spin_orbit_coupling_included": true, "bare_ionisation_energy_eV": 9.55, "bare_electron_affinity_eV": 5.2}, "film": {"formula": "Ni2Ge", "space_group": "Pnma", "lattice_lengths_A": [5.055, 3.787, 7.165], "face": "(001)", "cells_in_the_ending": 1, "outer_planes_before_relaxing": "Ni, Ni at 0.6 Å, Ge at 1.3 Å, Ni at 1.7 Å", "on_the_relaxed_bare_face": "each element's outermost atom lies at a depth of 0.0 Å for Ni and 0.6 Å for Ge", "note": "The lattice lengths are the unstrained crystal's, and the bare levels the strained film's.", "bare_work_function_eV": 4.78}, "fit": "2 cells of Ni₂Ge(001) on 1 of ZnWO₄(110), with [100] along [001], in 36.1 Å² and 108 atoms; the film is strained by −2.6% and −3.2% in the plane and +3.2% along its normal", "values": {"electron_barrier_eV": 1.09, "hole_barrier_eV": 3.25, "work_of_separation_J_per_m2": 1.41, "shortest_distance_across_A": 1.88, "interface_dipole_eV": -1.51}, "standard_errors": {}, "definitions": {"electron_barrier_eV": "The substrate's conduction edge less the Fermi level.", "hole_barrier_eV": "The Fermi level less the substrate's valence edge.", "work_of_separation_J_per_m2": "The energy to part the interface into two relaxed slabs, with the film still strained.", "shortest_distance_across_A": "The shortest distance between an atom of the substrate and one of the film.", "interface_dipole_eV": "How far joining raises the film's levels against the substrate's, from where a common vacuum level puts them."}, "search": ["the learned potential PET-MAD, with D3's dispersion, relaxed 96 placings of 6 pairs of endings, and has a work of separation of 1.41 J/m² for this one", "ZnWO₄ ends, before relaxing and in one cell of its face, in O, O at 1.1 Å, ZnWO₂ at 1.8 Å, ZnWO₂ at 2.8 Å (the cut goes through a plane of O₂, and leaves it partly filled, with O)", "Ni₂Ge ends, before relaxing and in one cell of its face, in Ni, Ni at 0.6 Å, Ge at 1.3 Å, Ni at 1.7 Å"], "other_endings": ["in the same DFT with ZnWO₄ ending in ZnWO₂, O₂ at 0.8 Å, O₂ at 2.0 Å, ZnWO₂ at 2.7 Å, which ranks 0.05 J/m² behind: electron barrier 0.50 eV, hole barrier 3.85 eV, dipole −0.68 eV and work of separation 1.41 J/m², with a bare ionisation energy of 9.31 eV for ZnWO₄ and Ni–O nearest across (its joined cell's furthest atom, of Ni, moved 0.49 Å)", "in the same DFT with ZnWO₄ ending in ZnWO₂, O₂ at 0.8 Å, O₂ at 2.0 Å, ZnWO₂ at 2.7 Å and Ni₂Ge ending in Ni, Ge at 0.4 Å, Ni at 1.1 Å, Ni at 1.7 Å, which ranks 0.18 J/m² behind: electron barrier 0.86 eV, hole barrier 3.49 eV, dipole −1.17 eV and work of separation 1.10 J/m², with a bare ionisation energy of 9.31 eV for ZnWO₄, a bare work function of 4.65 eV for Ni₂Ge and Ni–O nearest across (its joined cell's furthest atom, of O, moved 0.50 Å)"], "bonding": "shortest distance across 1.88 Å (Ni–O, the film's atom first); contacts within 1.17 times their covalent radii and 0.7 Å of both atoms' shortest: Ni–O 8.3 per nm² at 1.88–2.03 Å, Ni–Zn 2.8 per nm² at 2.37 Å", "structure": {"cell_A": [[4.908, 0.0, 0.0], [-0.039, 7.354, 0.0], [0.0, 0.0, 48.0]], "symbols": "O O W Zn O O O O Zn W O O O O W Zn O O O O Zn W O O O O W Zn O O O O Zn W O O O O W Zn O O O O Zn W O O O O W Zn O O O O Zn W O O Ge Ni Ni Ge Ni Ni Ge Ni Ni Ge Ni Ni Ge Ni Ni Ge Ni Ni Ge Ni Ni Ge Ni Ni Ge Ni Ni Ge Ni Ni Ge Ni Ni Ge Ni Ni Ge Ni Ni Ge Ni Ni Ge Ni Ni Ge Ni Ni", "substrate_atoms": 60, "positions_from_the_learned_potential_A": [[0.73, 0.32, 7.14], [2.9, 6.49, 8.37], [1.41, 0.09, 8.67], [1.43, 3.78, 9.25], [2.09, 1.82, 9.02], [0.52, 5.5, 9.06], [4.75, 0.37, 9.85], [3.23, 4.18, 9.86], [3.7, 2.01, 10.23], [3.82, 5.89, 10.14], [2.31, 6.78, 10.76], [0.53, 3.03, 10.88], [4.55, 5.7, 11.78], [2.83, 1.99, 12.0], [1.28, 2.97, 12.52], [1.29, 6.64, 12.46], [2.04, 4.57, 12.71], [0.38, 1.06, 12.76], [4.64, 3.28, 13.56], [2.96, 7.1, 13.59], [3.72, 5.06, 13.8], [3.74, 1.37, 13.81], [2.19, 2.35, 14.32], [0.51, 6.03, 14.47], [4.48, 1.26, 15.44], [2.8, 4.94, 15.6], [1.25, 5.93, 16.1], [1.27, 2.23, 16.12], [2.03, 0.19, 16.32], [0.34, 4.02, 16.36], [4.6, 6.23, 17.16], [2.96, 2.7, 17.2], [3.72, 0.66, 17.4], [3.7, 4.32, 17.42], [2.15, 5.3, 17.92], [0.51, 1.63, 18.08], [4.44, 4.22, 19.05], [2.8, 0.54, 19.2], [1.25, 1.53, 19.71], [1.23, 5.18, 19.72], [1.99, 3.15, 19.93], [0.31, 6.97, 19.96], [4.61, 1.84, 20.77], [2.91, 5.65, 20.83], [3.67, 3.63, 20.96], [3.67, 7.26, 21.02], [2.16, 0.9, 21.52], [0.44, 4.59, 21.75], [4.39, 7.18, 22.65], [2.68, 3.49, 22.78], [1.07, 4.5, 23.42], [1.19, 0.71, 23.2], [1.83, 6.09, 23.76], [0.19, 2.48, 23.49], [4.41, 4.79, 24.36], [2.76, 1.12, 24.43], [3.32, 6.37, 25.14], [3.5, 2.75, 24.42], [1.93, 3.7, 25.11], [4.32, 2.76, 26.05], [-0.0, 1.17, 40.86], [2.46, 1.17, 40.44], [4.03, 3.01, 39.62], [1.67, 3.01, 39.3], [0.5, 1.17, 38.39], [2.96, 1.16, 37.95], [4.2, 3.0, 37.21], [1.62, 3.0, 36.83], [4.89, 1.17, 35.9], [2.28, 1.17, 35.52], [3.54, 3.0, 34.8], [1.08, 3.0, 34.24], [4.73, 1.17, 33.52], [2.43, 1.16, 33.12], [4.07, 3.0, 32.24], [1.76, 3.0, 31.8], [0.5, 1.16, 31.09], [2.95, 1.16, 30.62], [4.22, 2.99, 29.86], [1.62, 2.95, 29.38], [4.86, 1.15, 28.55], [2.09, 1.13, 27.73], [3.43, 2.96, 27.68], [1.07, 3.14, 26.85], [-0.02, 4.85, 40.86], [2.44, 4.85, 40.44], [4.02, 6.68, 39.62], [1.65, 6.68, 39.3], [0.48, 4.84, 38.39], [2.94, 4.84, 37.95], [4.19, 6.68, 37.21], [1.6, 6.68, 36.83], [4.87, 4.84, 35.9], [2.26, 4.84, 35.52], [3.52, 6.68, 34.8], [1.06, 6.68, 34.24], [4.72, 4.84, 33.52], [2.41, 4.84, 33.12], [4.05, 6.68, 32.23], [1.74, 6.67, 31.82], [0.47, 4.84, 31.08], [2.91, 4.84, 30.57], [4.16, 6.69, 29.82], [1.59, 6.72, 29.44], [4.81, 4.85, 28.56], [2.18, 4.87, 27.99], [3.43, 6.69, 27.51], [0.84, 6.61, 27.06]], "relaxed_positions_A": [[0.73, 0.32, 7.14], [2.9, 6.49, 8.37], [1.41, 0.09, 8.67], [1.43, 3.78, 9.25], [2.09, 1.82, 9.02], [0.52, 5.5, 9.06], [4.75, 0.37, 9.85], [3.23, 4.18, 9.86], [3.7, 2.01, 10.23], [3.82, 5.89, 10.14], [2.31, 6.78, 10.76], [0.53, 3.03, 10.88], [4.55, 5.7, 11.78], [2.83, 1.99, 12.0], [1.28, 2.97, 12.52], [1.29, 6.64, 12.46], [2.04, 4.57, 12.71], [0.38, 1.06, 12.76], [4.64, 3.28, 13.56], [2.96, 7.1, 13.59], [3.72, 5.06, 13.8], [3.74, 1.37, 13.81], [2.19, 2.35, 14.32], [0.51, 6.03, 14.47], [4.48, 1.26, 15.44], [2.8, 4.94, 15.6], [1.25, 5.93, 16.1], [1.27, 2.23, 16.12], [2.03, 0.19, 16.32], [0.34, 4.02, 16.36], [4.6, 6.23, 17.16], [2.96, 2.7, 17.2], [3.72, 0.66, 17.4], [3.7, 4.32, 17.42], [2.15, 5.3, 17.92], [0.51, 1.63, 18.08], [4.44, 4.22, 19.05], [2.8, 0.54, 19.2], [1.25, 1.53, 19.71], [1.23, 5.18, 19.72], [1.99, 3.15, 19.93], [0.31, 6.97, 19.96], [4.6, 1.84, 20.76], [2.9, 5.65, 20.83], [3.65, 3.62, 21.02], [3.67, 7.26, 21.03], [2.15, 0.9, 21.52], [0.42, 4.6, 21.73], [4.4, 7.19, 22.64], [2.64, 3.47, 22.81], [1.05, 4.48, 23.4], [1.19, 0.74, 23.22], [1.82, 6.07, 23.74], [0.18, 2.5, 23.49], [4.41, 4.76, 24.39], [2.74, 1.12, 24.44], [3.23, 6.32, 25.2], [3.5, 2.75, 24.49], [1.97, 3.74, 25.15], [4.39, 2.68, 26.06], [0.04, 1.17, 40.9], [2.5, 1.16, 40.48], [4.07, 3.0, 39.65], [1.71, 3.0, 39.34], [0.54, 1.16, 38.43], [2.99, 1.16, 37.99], [4.24, 3.0, 37.24], [1.66, 3.0, 36.87], [4.93, 1.16, 35.94], [2.32, 1.16, 35.56], [3.57, 2.99, 34.84], [1.12, 2.99, 34.28], [4.77, 1.16, 33.56], [2.47, 1.16, 33.15], [4.13, 3.0, 32.28], [1.84, 3.0, 31.82], [0.56, 1.15, 31.14], [3.02, 1.16, 30.59], [4.33, 2.99, 29.91], [1.71, 2.97, 29.41], [4.96, 1.13, 28.56], [2.25, 1.1, 27.89], [3.56, 2.96, 27.73], [1.14, 3.08, 26.88], [0.02, 4.84, 40.9], [2.48, 4.84, 40.48], [4.05, 6.68, 39.65], [1.69, 6.68, 39.34], [0.52, 4.84, 38.43], [2.97, 4.84, 37.99], [4.22, 6.68, 37.24], [1.64, 6.67, 36.87], [4.91, 4.84, 35.94], [2.3, 4.84, 35.56], [3.55, 6.67, 34.84], [1.1, 6.67, 34.28], [4.75, 4.84, 33.56], [2.45, 4.83, 33.15], [4.11, 6.67, 32.27], [1.81, 6.67, 31.85], [0.54, 4.83, 31.14], [2.99, 4.83, 30.58], [4.26, 6.67, 29.86], [1.68, 6.68, 29.48], [4.93, 4.85, 28.56], [2.3, 4.86, 27.98], [3.6, 6.67, 27.52], [1.03, 6.63, 27.05]], "largest_force_eV_per_A": 0.066}, "notes_on_the_results": {"warnings": ["ZnWO₄'s bare levels, and so the dipole, are those of its partly filled plane, and may be far from a real surface's. So may the line-up, where the crystals hardly bond."]}, "run_times": ["structure search with the learned potential PET-MAD and D3 (108 atoms): 495 s on 16 vCPUs (AMD EPYC).", "r²SCAN+rVV10 potentials and edges of a bulk crystal in our DFT code (12 atoms): 11 s on 16 vCPUs (Intel Xeon).", "HSE06 band edges of a bulk crystal in our DFT code (12 atoms): 9 s on 16 vCPUs (AMD EPYC).", "r²SCAN+rVV10 relaxation of a slab in our DFT code, 7 runs (48 to 108 atoms): 49 to 1,508 s each on 16 vCPUs (Intel Xeon).", "r²SCAN+rVV10 single point of a slab in our DFT code, 7 runs (48 to 108 atoms): 39 to 516 s each on 16 vCPUs (AMD EPYC, Intel Xeon)."]}